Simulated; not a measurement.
{"series": "Single impacts of F on bare Mo(110), along the normal, aimed at a point 0.1 Å from the highest Mo atom", "what_changes": "the impact's energy", "about": "These values are gathered from the members' own records, and the series may have further members that aren't given here. A pair of members is compared in the methods that have both. The methods disagree on it if two put it in opposite orders, each by more than any stated margin, and it's otherwise too close to tell if one is within that margin. Signs are counted likewise. A percentage is null where the mean size is within the margin. Agreement between methods doesn't show that they're right.", "quantities": [{"quantity": "the share of its energy that the projectile takes away, in %", "methods_and_checks": ["Each value is from one trajectory of a neutral atom into a slab at rest, by Born–Oppenheimer dynamics in VASP in the functional that is named. It hasn't been checked against measurements. The periodic cells are small, which can change what leaves and the damage. Such cells were tested against much larger ones with Ar, on a learned potential. Where either cell lost an atom off its top, both lost as many in about 70%. The counts of broken bonds differed by 28% of their mean. Bonds are judged by distance."], "members": [{"member": "5 eV", "note": "In r²SCAN: The F is reflected, and keeps 1.86 eV (37.1% of its energy). Nothing else leaves within 111 fs. No bond is left broken or new. Its own record lists a doubt.", "r²SCAN": 37.1}, {"member": "25 eV", "note": "In r²SCAN: The F is reflected, and keeps 11.69 eV (46.8% of its energy). Nothing else leaves within 294 fs. No bond is left broken or new.", "r²SCAN": 46.8}]}, {"quantity": "the projectile's greatest depth beneath the host's highest atom, in Å", "methods_and_checks": ["Each value is from one trajectory of a neutral atom into a slab at rest, by Born–Oppenheimer dynamics in VASP in the functional that is named. It hasn't been checked against measurements."], "members": [{"member": "5 eV", "note": "Its own record lists a doubt.", "r²SCAN": -1.37}, {"member": "25 eV", "r²SCAN": -1.13}]}, {"quantity": "the greatest kinetic energy of any of the slab's atoms, in eV", "methods_and_checks": ["Each value is from one trajectory of a neutral atom into a slab at rest, by Born–Oppenheimer dynamics in VASP in the functional that is named. It hasn't been checked against measurements."], "members": [{"member": "5 eV", "note": "Its own record lists a doubt.", "r²SCAN": 3.48}, {"member": "25 eV", "r²SCAN": 13.35}]}, {"quantity": "the potential energy at the step with the greatest force on the projectile, in eV", "methods_and_checks": ["Single points in VASP on structures from one r²SCAN trajectory for each member, counted from the slab at rest and the projectile far away. All the methods share those structures, and what an impact leaves is partly chance, so their agreement doesn't make a jump between members a trend. No such energy has been checked against a measurement."], "members": [{"member": "5 eV", "note": "Its own record lists a doubt.", "r²SCAN": 4.09, "r²SCAN+rVV10": 4.0, "PBEsol": 3.46, "RPBE": 4.61}, {"member": "25 eV", "r²SCAN": 20.87, "r²SCAN+rVV10": 20.77, "PBEsol": 20.06, "RPBE": 21.49}], "agreement": {"margin": 0.2, "all methods": {"on_each_member's_sign": {"agree": 2, "disagree": 0}, "on_each_pair's_order": {"agree": 1, "disagree": 0}}, "r²SCAN+rVV10 against r²SCAN": {"on_each_member's_sign": {"agree": 2, "disagree": 0}, "on_each_pair's_order": {"agree": 1, "disagree": 0}, "mean_difference": -0.095, "mean_absolute_difference_as_percent_of_the_mean_size": 0.8, "mean_absolute_difference_in_changes_between_members_as_percent_of_their_mean_size": 0.1}, "PBEsol against r²SCAN": {"on_each_member's_sign": {"agree": 2, "disagree": 0}, "on_each_pair's_order": {"agree": 1, "disagree": 0}, "mean_difference": -0.72, "mean_absolute_difference_as_percent_of_the_mean_size": 5.8, "mean_absolute_difference_in_changes_between_members_as_percent_of_their_mean_size": 1.1}, "RPBE against r²SCAN": {"on_each_member's_sign": {"agree": 2, "disagree": 0}, "on_each_pair's_order": {"agree": 1, "disagree": 0}, "mean_difference": 0.57, "mean_absolute_difference_as_percent_of_the_mean_size": 4.6, "mean_absolute_difference_in_changes_between_members_as_percent_of_their_mean_size": 0.6}}}]}